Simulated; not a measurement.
{"series": "Core-level shifts of N in zinc-blende ZnSe", "what_changes": "its site, its partner and the charge", "about": "These values are gathered from the members' own records, and the series may have further members that aren't given here. A pair of members is compared in the methods that have both. The methods disagree on it if two put it in opposite orders, each by more than any stated margin, and it's otherwise too close to tell if one is within that margin. Signs are counted likewise. A percentage is null where the mean size is within the margin. Agreement between methods doesn't show that they're right.", "quantities": [{"quantity": "its N 1s shift, against the line of N_Se(-1) in the same crystal, in eV", "methods_and_checks": ["Each is a ΔSCF shift in VASP, with a whole core hole, on r²SCAN's structure in a cell of 216 sites, and is positive for a higher binding energy. A small v is a vacancy. This method missed its lab check: r²SCAN's shifts of hosts' atoms were a mean 56% off those measured for the same bonds at surfaces, at interfaces and in films, mostly too large at charged defects and too small at neutral ones, and its shifts of guests were 89% off. That of Si–H in silicon had the wrong sign, and no metal's line was checked."], "members": [{"member": "Al_Zn–N_Se(0)", "note": "The N has 1 Al at 1.85 Å and 3 Zn at 2.02 Å.", "r²SCAN": 0.75, "HSE06": 0.81, "PBEsol": 0.65}, {"member": "Cl_Se–N_Se(0)", "note": "The N has 4 Zn at 1.92 to 1.99 Å.", "r²SCAN": 0.43, "HSE06": 0.44, "PBEsol": 0.4}, {"member": "In_Zn–N_Se(0)", "note": "The N has 3 Zn at 1.99 Å and 1 In at 2.12 Å.", "r²SCAN": 0.66, "HSE06": 0.72, "PBEsol": 0.59}, {"member": "N_Se–H_i(0)", "note": "The N has 1 H at 1.03 Å and 3 Zn at 1.98 to 1.99 Å.", "r²SCAN": 1.12, "HSE06": 1.15, "PBEsol": 0.94}, {"member": "N_Se–v_Se(+1)", "note": "The N has 4 Zn at 1.91 to 1.99 Å.", "r²SCAN": 0.73, "HSE06": 0.75, "PBEsol": 0.69}, {"member": "N_Se–v_Se(-1)", "note": "The N has 4 Zn at 1.91 to 1.98 Å.", "r²SCAN": 0.15, "HSE06": 0.15, "PBEsol": 0.12}], "agreement": {"margin": 0.1, "all methods": {"on_each_member's_sign": {"agree": 6, "disagree": 0}, "on_each_pair's_order": {"agree": 12, "disagree": 0, "too_close_to_tell": 3}}, "HSE06 against r²SCAN": {"on_each_member's_sign": {"agree": 6, "disagree": 0}, "on_each_pair's_order": {"agree": 12, "disagree": 0, "too_close_to_tell": 3}, "mean_difference": 0.03, "mean_absolute_difference_as_percent_of_the_mean_size": 4.7, "mean_absolute_difference_in_changes_between_members_as_percent_of_their_mean_size": 7.8}, "PBEsol against r²SCAN": {"on_each_member's_sign": {"agree": 6, "disagree": 0}, "on_each_pair's_order": {"agree": 12, "disagree": 0, "too_close_to_tell": 3}, "mean_difference": -0.075, "mean_absolute_difference_as_percent_of_the_mean_size": 11.7, "mean_absolute_difference_in_changes_between_members_as_percent_of_their_mean_size": 16.8}}}]}